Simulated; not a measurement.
{"title": "Ordered monolayers of R–PO(OH)₂ (R = octyl) on bare RuAl(110)", "method": "Plane-wave PAW DFT in VASP 6.6.1, at 0 K with no vibrations. rev-vdW-DF2 relaxed the structures, and r²SCAN+rVV10, optB88-vdW and BEEF-vdW are single points on those. The three vdW-DFs use VASP's recommended PAW datasets at 500 eV, and r²SCAN+rVV10 harder ones at 600 eV. The single points have real-space projectors, a dipole correction and on a metal a finer mesh of k-points than the relaxations. Smearing is Gaussian, of 0.15 eV on a metal and otherwise 0.03, and energies are extrapolated to none. At each density, rigid molecules with extended chains were packed from random starts, the learned potential PET-MAD-S with D3 relaxed and varied the best of those, and DFT relaxed the lowest few. The free molecule is the lowest of up to four conformers, with its chain extended. A second search on the potential began from the lowest arrangements of the heads and their protons that it had found with ethyl tails.", "known_errors": "This kind of calculation missed our marks against measured monolayers, each of which was compared at its measured density, or else at the one with the lowest energy per molecule. For 33 layers the change of work function was off by 0.5 to 0.6 eV (69 to 87%, by the functional), mostly too negative, which is about as poor as guessing one value. Only 8 of those were measured from a clean face, and there rev-vdW-DF2 was off by 0.4 eV (56%). The tilts of 22 were off by 23° (109%), mostly too large. The thicknesses of 13 were off by 18%, and the densities of 18 by 19%, both mostly too small. The energies are unchecked. A second, harder search of 55 random layers found a packing over 0.1 eV lower for 3 of them, by up to 0.3 eV (16%). It moved their changes of work function, which depend strongly on the packing, by about 0.14 eV (12%) on average, and by up to 1.6 eV. Finer k-points moved 16 layers' energies by at most 0.02 eV (0.3% on average). The layer is a perfect crystal with at most three molecules in its cell, on a flat face. So small a cell can space the heads unevenly, which overstates a layer's crowding. A real layer has disordered chains, domains and pinholes, and may rebuild the face, as thiolates do on Cu, Ag and Au by binding adatoms. The search started from the stated form of the head, with acidic protons free to move, so another form may be lower. No barrier to forming the layer, or to its falling apart, was calculated. The energies leave out the entropy that a gas loses on binding, and any solvent, so they don't by themselves say which density forms. ", "face": {"name": "bare RuAl(110)", "made": "The slab was cut from the bulk crystal, with 4 atomic layers. The lowest 2 are held at the bulk's places. It keeps the lattice constants of r²SCAN+rVV10, and was relaxed again in each layer's own cell.", "caveat": "In r²SCAN+rVV10 this slab is slightly lower with weak magnetic moments, which may be an artefact of the functional."}, "molecule": {"formula": "C₈H₁₉O₃P", "smiles": "OP(=O)(O)CCCCCCCC", "R": "octyl"}, "equation": "R–PO(OH)₂ → RPO₃H* + ½ H₂", "notation": "* marks what is on the face, and a negative energy is downhill from the clean face and the gas. A tilt is from the face's normal, and the thickness runs from the clean face's highest atom to each molecule's highest, both other than H, and is averaged over the cell's molecules. The change of work function is that of the vacuum level over the face, against that under the slab.", "layers": [{"molecules_per_nm²": 3.99, "area_per_molecule_Å²": 25.1, "molecules_in_the_cell": 1, "k_points": "7×10", "energy_of_the_equation_per_molecule_eV": {"rev-vdW-DF2": -2.51, "r²SCAN+rVV10": -2.65, "optB88-vdW": -2.92, "BEEF-vdW": -1.88}, "energy_per_area_in_rev-vdW-DF2_eV_per_nm²": -10.0, "change_of_work_function_eV": {"rev-vdW-DF2": -1.06, "r²SCAN+rVV10": -1.06, "optB88-vdW": -1.02, "BEEF-vdW": -0.95}, "work_function_of_the_clean_slab_eV": {"rev-vdW-DF2": 4.95, "r²SCAN+rVV10": 4.8, "optB88-vdW": 4.91, "BEEF-vdW": 4.9}, "tilt_of_each_tail_degrees": [48], "thickness_Å": 10.1, "gauche_bonds_within_the_cell's_tails": 0, "each_molecule's_bonds_to_the_face_Å": ["O–Al 1.89, O–Ru 2.22"], "packings_relaxed_with_the_potential": 240, "DFT's_other_packings_above_it_eV_per_molecule": [0.03, 0.03]}, {"molecules_per_nm²": 3.19, "area_per_molecule_Å²": 31.3, "molecules_in_the_cell": 2, "k_points": "4×8", "energy_of_the_equation_per_molecule_eV": {"rev-vdW-DF2": -2.56, "r²SCAN+rVV10": -2.65, "optB88-vdW": -2.95, "BEEF-vdW": -2.06}, "energy_per_area_in_rev-vdW-DF2_eV_per_nm²": -8.2, "change_of_work_function_eV": {"rev-vdW-DF2": -1.39, "r²SCAN+rVV10": -1.41, "optB88-vdW": -1.36, "BEEF-vdW": -1.28}, "work_function_of_the_clean_slab_eV": {"rev-vdW-DF2": 4.97, "r²SCAN+rVV10": 4.82, "optB88-vdW": 4.92, "BEEF-vdW": 4.91}, "tilt_of_each_tail_degrees": [63, 55], "thickness_Å": 8.6, "gauche_bonds_within_the_cell's_tails": 0, "each_molecule's_bonds_to_the_face_Å": ["O–Al 1.89, O–Al 1.89", "O–Ru 2.21, O–Ru 2.24"], "packings_relaxed_with_the_potential": 236, "DFT's_other_packings_above_it_eV_per_molecule": [0.0, 0.06, 0.06, 0.12]}], "between_the_densities": {"molecules_per_nm²_with_the_lowest_energy_per_molecule": {"rev-vdW-DF2": 3.19, "r²SCAN+rVV10": 3.19, "optB88-vdW": 3.19, "BEEF-vdW": 3.19}, "one_density_is_within_0.05_eV_of_the_lowest_in_every_method": true, "energy_of_each_added_molecule_eV": {"from 3.19 to 3.99 per nm²": {"rev-vdW-DF2": -2.3, "r²SCAN+rVV10": -2.6, "optB88-vdW": -2.8, "BEEF-vdW": -1.1}}, "note": "An added molecule's energy is a small difference between two layers, which magnifies their errors several times."}, "structure_of_one_layer": {"molecules_per_nm²": 3.99, "cell_Å": [[5.954, 0.0, 0.0], [0.0, 4.21, 0.0], [0.0, 0.0, 42.0]], "atoms_Å": ["Ru 2.98 2.10 1.00 held", "Al 4.47 0.00 1.00 held", "Ru 2.98 0.00 3.10 held", "Al 4.47 2.10 3.10 held", "Ru 3.00 2.10 5.22", "Al 4.49 0.00 5.21", "Ru 2.97 0.01 7.23", "Al 4.45 2.10 7.47", "Ru 0.00 2.10 1.00 held", "Al 1.49 0.00 1.00 held", "Ru 0.00 0.00 3.10 held", "Al 1.49 2.10 3.10 held", "Ru -0.02 2.11 5.22", "Al 1.48 0.00 5.18", "Ru 0.02 0.02 7.35", "Al 1.47 2.11 7.27", "O 4.10 2.41 9.30", "P 5.05 3.13 10.28", "O 6.01 2.08 10.98", "O 5.91 4.20 9.57", "C 4.06 3.92 11.56", "C 3.12 3.00 12.35", "C 2.18 3.82 13.24", "C 1.25 2.98 14.10", "C 0.30 3.81 14.96", "C -0.66 2.98 15.82", "C -1.64 3.83 16.63", "C -2.61 3.03 17.50", "H 6.08 5.43 10.40", "H 3.48 4.68 11.01", "H 4.75 4.46 12.23", "H 3.71 2.31 12.97", "H 2.51 2.40 11.65", "H 1.57 4.49 12.59", "H 2.77 4.49 13.88", "H 1.85 2.32 14.76", "H 0.66 2.30 13.45", "H 0.89 4.48 15.62", "H -0.29 4.48 14.31", "H -1.23 2.29 15.16", "H -0.08 2.34 16.50", "H -2.22 4.47 15.93", "H -1.07 4.53 17.26", "H -3.31 3.69 18.03", "H -2.07 2.44 18.25", "H -3.20 2.32 16.89"]}, "run_times": ["rev-vdW-DF2 relaxation of a molecule in VASP, with the learned potential PET-MAD-S choosing the steps, 4 runs (31 atoms): 406 to 775 s each on 32 vCPUs (AMD EPYC).", "single points of a molecule in VASP, in rev-vdW-DF2, optB88-vdW, BEEF-vdW (31 atoms): 419 s on 32 vCPUs (AMD EPYC).", "single points of a molecule in VASP, in r²SCAN+rVV10 (31 atoms): 472 s on 32 vCPUs (AMD EPYC).", "rev-vdW-DF2 relaxation of a molecule in VASP, with the learned potential PET-MAD-S choosing the steps (2 atoms): 160 s on 8 vCPUs (AMD EPYC).", "single points of a molecule in VASP, in rev-vdW-DF2, optB88-vdW, BEEF-vdW (2 atoms): 206 s on 8 vCPUs (AMD EPYC).", "single points of a molecule in VASP, in r²SCAN+rVV10 (2 atoms): 183 s on 8 vCPUs (AMD EPYC).", "search over packings with the learned potential PET-MAD-S and D3, 6 runs (28 to 46 atoms): 119 to 448 s each on 16 vCPUs (AMD EPYC, Intel Xeon).", "rev-vdW-DF2 relaxation in VASP, with the learned potential PET-MAD-S choosing the steps, 9 runs (16 to 46 atoms): 523 to 3,384 s each on 16 vCPUs (AMD EPYC, Intel Xeon).", "single points in VASP, in rev-vdW-DF2, optB88-vdW, BEEF-vdW, 6 runs (16 to 46 atoms): 1,184 to 2,850 s each on 16 vCPUs (AMD EPYC, Intel Xeon).", "single points in VASP, in r²SCAN+rVV10, 4 runs (16 to 100 atoms): 1,364 to 8,011 s each on 32 vCPUs (AMD EPYC, Intel Xeon).", "single points in VASP, in rev-vdW-DF2, with spin (46 atoms): 939 s on 16 vCPUs (AMD EPYC).", "search over packings with the learned potential PET-MAD-S and D3, 6 runs (64 to 100 atoms): 296 to 693 s each on 32 vCPUs (AMD EPYC, Intel Xeon).", "rev-vdW-DF2 relaxation in VASP, with the learned potential PET-MAD-S choosing the steps, 5 runs (100 atoms): 3,601 to 4,661 s each on 32 vCPUs (AMD EPYC, Intel Xeon).", "single points in VASP, in rev-vdW-DF2, optB88-vdW, BEEF-vdW, 2 runs (100 atoms): 3,595 to 5,073 s each on 32 vCPUs (AMD EPYC, Intel Xeon).", "single points in VASP, in rev-vdW-DF2, with spin (100 atoms): 2,262 s on 32 vCPUs (Intel Xeon)."]}